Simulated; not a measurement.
{"material": "R-3m Bi₂Se₃(0001) on P-42₁m BaSe₃(100)", "family": "junctions of semiconductors and insulators", "design": {"substrate": "BaSe3", "film": "Bi2Se3", "fit": 1}, "method": "One abrupt interface between two stoichiometric slabs in vacuum, at 0 K, with the film strained to the substrate. Indices are on the axes of each space group's standard setting. Each crystal was relaxed beforehand in r²SCAN+rVV10 in VASP. The learned potential PET-MAD ranked its faces and endings, and with D3 chose the arrangement, and but for magnetic metals and some other magnets set the film's thinning and inner displacements and each slab's far face, which DFT holds as they are. r²SCAN+rVV10 in our DFT code (PAW, 480 eV, dipole correction) relaxed up to 6 Å on each side of the interface, and the same atoms of each slab alone, for up to three pairs of endings. The values are those of the pair with the highest work of separation less the cost of its two cuts, which is the potential's less what the bare slabs gain in DFT. Band edges are those of the unstrained bulk crystals in HSE06, plus any spin–orbit shift, lined up by the atoms' potentials in each slab's middle, and followed to the interface along any field there. The spin–orbit shifts of Bi₂Se₃ are HSE06's own, on that build. They're how far the whole zone's edges move, against the mean potential, when the coupling is turned on. The spin–orbit shifts of BaSe₃ are from r²SCAN in VASP.", "check_against_measurements": {"summary": "The valence offsets were compared with published measurements on 103 pairs, whatever face was measured, and the conduction offsets on 40, many of them derived from measured gaps. They were 0.91 and 0.93 eV off (root mean square). Half of the valence offsets were within 0.38 eV, but 19 missed by over 1 eV, and the worst by 3.9 eV. Sorted afterwards, those with a face that is said to be made neutral by a partly filled plane, or with a warning of a field, did no better than predicting no change, and those with a gap of over 6 eV were about 1.2 eV off. The work and the dipole are unchecked. About a fifth of the library was added after this comparison: most of its magnets, ordered alloys and semimetals, every crystal of over 24 atoms, and those with Pr, Nd or a noble gas.", "properties": {"valence offset": {"bar": "missed, with a mean error in a change of 0.92 eV, against a bar of 0.35 and 1.76 for predicting no change", "least_change_taken_as_resolved": "0.95 eV"}, "conduction offset": {"bar": "missed, with a mean error in a change of 0.70 eV, against a bar of 0.35 and 1.42 for predicting no change", "least_change_taken_as_resolved": "0.95 eV"}}}, "known_limit": "Our DFT code often warns that a k-mesh, which is shifted off Γ, lacks the crystal's symmetry. For 107 bulk crystals with that warning, the HSE06 gaps were within 0.1 eV of VASP's. Its effect on the slabs is untested.", "warnings": ["Nothing tests how far the two crystals would react in time, or whether this interface could be grown. Other faces, endings or oxygen contents can give very different values."], "caution": "Some of these results are doubtful; see the notes after them.", "substrate": {"formula": "BaSe3", "space_group": "P-42_1m", "lattice_lengths_A": [7.308, 7.308, 4.229], "face": "(100)", "cells_in_the_ending": 1, "outer_planes_before_relaxing": "Se, BaSe at 1.4 Å, Se at 2.8 Å", "on_the_relaxed_bare_face": "each element's outermost atom lies at a depth of 0.0 Å for Se and 1.7 Å for Ba", "hse06_gap_eV": 1.85, "r2scan_rvv10_gap_without_spin_orbit_coupling_eV": 1.33, "spin_orbit_coupling_included": true, "bare_ionisation_energy_eV": 5.93, "bare_electron_affinity_eV": 4.08}, "film": {"formula": "Bi2Se3", "space_group": "R-3m", "lattice_lengths_A": [4.148, 4.148, 29.205], "face": "(0001)", "cells_in_the_ending": 1, "outer_planes_before_relaxing": "Se, Bi at 1.6 Å", "on_the_relaxed_bare_face": "each element's outermost atom lies at a depth of 0.0 Å for Se and 1.5 Å for Bi", "note": "The lattice lengths are the unstrained crystal's, and the bare levels the strained film's.", "hse06_gap_eV": null, "r2scan_rvv10_gap_without_spin_orbit_coupling_eV": 0.57, "spin_orbit_coupling_included": true, "bare_ionisation_energy_eV": null, "bare_electron_affinity_eV": null}, "fit": "2 cells of Bi₂Se₃(0001) on 1 of BaSe₃(100), with [1-210] along [001], in 30.9 Å² and 58 atoms; the film is strained by +1.9% and +1.7% in the plane and −1.8% along its normal", "values": {"valence_offset_eV": null, "conduction_offset_eV": null, "work_of_separation_J_per_m2": 0.33, "shortest_distance_across_A": 3.14, "interface_dipole_eV": -0.19, "alignment": null}, "standard_errors": {}, "definitions": {"valence_offset_eV": "The film's valence edge less the substrate's.", "conduction_offset_eV": "The film's conduction edge less the substrate's.", "work_of_separation_J_per_m2": "The energy to part the interface into two relaxed slabs, with the film still strained.", "shortest_distance_across_A": "The shortest distance between an atom of the substrate and one of the film.", "interface_dipole_eV": "How far joining raises the film's levels against the substrate's, from where a common vacuum level puts them."}, "search": ["the learned potential PET-MAD, with D3's dispersion, relaxed 32 placings, and has a work of separation of 0.36 J/m² for this one", "BaSe₃ ends, before relaxing and in one cell of its face, in Se, BaSe at 1.4 Å, Se at 2.8 Å", "Bi₂Se₃ ends, before relaxing and in one cell of its face, in Se, Bi at 1.6 Å"], "other_endings": [], "bonding": "shortest distance across 3.14 Å (Se–Se, the film's atom first); contacts within 1.17 times their covalent radii and 0.7 Å of both atoms' shortest: Se–Ba 3.2 per nm² at 3.82 Å", "structure": {"cell_A": [[4.229, 0.0, 0.0], [0.0, 7.308, 0.0], [0.0, 0.0, 67.2]], "symbols": "Se Ba Se Se Se Ba Se Se Se Ba Se Se Se Ba Se Se Se Ba Se Se Se Ba Se Se Se Ba Se Se Se Bi Se Bi Se Se Bi Se Bi Se Se Bi Se Bi Se Se Bi Se Bi Se Se Bi Se Bi Se Se Bi Se Bi Se", "substrate_atoms": 28, "positions_from_the_learned_potential_A": [[2.11, 2.01, 7.2], [0.02, 0.09, 8.9], [0.78, 3.45, 8.5], [2.08, 4.96, 9.9], [2.17, 1.46, 10.98], [0.02, 3.71, 12.3], [3.5, 0.04, 12.38], [2.17, 5.91, 13.72], [2.06, 2.26, 14.58], [0.0, 0.0, 15.98], [0.72, 3.65, 15.98], [2.06, 5.05, 17.38], [2.17, 1.4, 18.24], [0.0, 3.65, 19.63], [3.5, 0.0, 19.63], [2.17, 5.91, 21.03], [2.06, 2.26, 21.89], [0.0, 0.0, 23.29], [0.72, 3.65, 23.29], [2.06, 5.05, 24.69], [2.17, 1.4, 25.54], [0.01, 3.61, 26.97], [3.48, 7.27, 26.91], [2.17, 5.88, 28.34], [2.05, 2.22, 29.25], [0.0, 7.25, 30.5], [0.71, 3.72, 30.57], [2.12, 5.11, 31.88], [3.83, 1.43, 60.0], [3.83, 3.87, 58.5], [1.72, 2.65, 56.59], [1.72, 5.09, 54.7], [3.84, 3.87, 53.18], [1.71, 2.65, 50.47], [1.72, 5.08, 48.95], [3.83, 3.87, 47.04], [1.72, 2.65, 45.14], [1.72, 5.09, 43.62], [3.83, 3.86, 40.91], [1.72, 2.65, 39.39], [1.72, 5.02, 37.47], [3.85, 3.84, 35.58], [1.74, 2.56, 34.09], [1.72, 5.08, 60.0], [1.72, 0.21, 58.5], [3.84, 6.31, 56.59], [3.84, 1.43, 54.7], [1.72, 0.22, 53.18], [3.83, 6.3, 50.47], [3.83, 1.43, 48.95], [1.72, 0.21, 47.04], [3.84, 6.31, 45.14], [3.84, 1.44, 43.62], [1.71, 0.21, 40.91], [3.83, 6.3, 39.39], [3.83, 1.5, 37.5], [1.73, 0.25, 35.65], [3.83, 6.41, 34.14]], "relaxed_positions_A": [[2.11, 2.01, 7.2], [0.02, 0.09, 8.9], [0.78, 3.45, 8.5], [2.08, 4.96, 9.9], [2.17, 1.46, 10.98], [0.02, 3.71, 12.3], [3.5, 0.04, 12.38], [2.17, 5.91, 13.72], [2.06, 2.26, 14.58], [0.0, 0.0, 15.98], [0.72, 3.65, 15.98], [2.06, 5.05, 17.38], [2.17, 1.4, 18.24], [0.0, 3.65, 19.63], [3.5, 0.0, 19.63], [2.17, 5.91, 21.03], [2.06, 2.26, 21.89], [0.0, 0.0, 23.29], [0.72, 3.65, 23.29], [2.06, 5.05, 24.69], [2.17, 1.4, 25.54], [0.0, 3.62, 26.97], [3.5, 7.29, 26.9], [2.17, 5.89, 28.3], [2.03, 2.27, 29.26], [-0.01, 7.25, 30.43], [0.66, 3.74, 30.59], [2.1, 5.13, 31.88], [3.87, 1.44, 60.05], [3.87, 3.88, 58.55], [1.76, 2.66, 56.64], [1.76, 5.1, 54.75], [3.87, 3.88, 53.23], [1.75, 2.66, 50.52], [1.75, 5.1, 49.0], [3.87, 3.88, 47.09], [1.76, 2.66, 45.19], [1.76, 5.1, 43.67], [3.87, 3.88, 40.96], [1.75, 2.66, 39.44], [1.76, 5.04, 37.51], [3.87, 3.86, 35.61], [1.77, 2.59, 34.1], [1.76, 5.1, 60.05], [1.76, 0.23, 58.55], [3.87, 6.32, 56.64], [3.87, 1.45, 54.75], [1.76, 0.23, 53.23], [3.87, 6.31, 50.52], [3.87, 1.44, 49.0], [1.76, 0.23, 47.09], [3.87, 6.32, 45.19], [3.87, 1.45, 43.67], [1.75, 0.22, 40.96], [3.87, 6.31, 39.44], [3.86, 1.5, 37.55], [1.77, 0.26, 35.66], [3.87, 6.41, 34.14]], "largest_force_eV_per_A": 0.014}, "notes_on_the_results": {"warnings": ["Over the whole zone, and with spin–orbit coupling, HSE06 leaves Bi₂Se₃ next to no gap, so it has no band edges to line up."], "why_null": "Values of hse06_gap_eV, bare_ionisation_energy_eV, bare_electron_affinity_eV, valence_offset_eV, conduction_offset_eV and alignment that aren't known to be sound are left out."}, "run_times": ["structure search with the learned potential PET-MAD and D3 (58 atoms): 96 s on 16 vCPUs (Intel Xeon).", "r²SCAN+rVV10 potentials and edges of a bulk crystal in our DFT code, 2 runs (5 to 8 atoms): 6 to 10 s each on 16 vCPUs (AMD EPYC, Intel Xeon).", "HSE06 band edges of a bulk crystal in our DFT code, 2 runs (5 to 8 atoms): 9 to 23 s each on 16 vCPUs (AMD EPYC).", "r²SCAN+rVV10 relaxation of a slab in our DFT code, 3 runs (28 to 58 atoms): 20 to 142 s each on 16 vCPUs (AMD EPYC).", "r²SCAN+rVV10 single point of a slab in our DFT code, 3 runs (28 to 58 atoms): 26 to 139 s each on 16 vCPUs (AMD EPYC, Intel Xeon).", "HSE06 band edges of BaSe₃, at listed points and over the zone, in our DFT code (8 atoms): 22 s on 16 vCPUs (Intel Xeon).", "HSE06 band edges of Bi₂Se₃, at listed points and over the zone, in our DFT code (5 atoms): 15 s on 16 vCPUs (AMD EPYC).", "HSE06 band edges of Bi₂Se₃ over the zone, without and with spin–orbit coupling, each started from r²SCAN, in our DFT code (5 atoms): 351 s on 16 vCPUs (Intel Xeon)."]}